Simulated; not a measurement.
{"formula": "Cs2Li2SiTe4", "space_group": "P-1", "property": "Bader charges", "method": {"name": "r²SCAN+rVV10, with Bader's analysis of the density", "program": "our DFT code", "known_error": "In our tests on over 100 crystals, our DFT code's and VASP's mean charges of an element differed by 0.01 e in the median, and by about 0.3 e at most, in perchlorates, where our DFT code's match a calculation with all the electrons."}, "notes": ["Sites are numbered by element in the order of the structure's list, and are given only where an element's atoms differ by 0.05 e or more.", "A Bader charge is not an oxidation state: in a salt it's usually smaller, and in an alloy it also counts how the atoms share the space.", "Our own script averages the atoms' charges, and gives any maximum of the density on a bond between two like atoms of a non-metal or metalloid to those atoms.", "The values leave out spin–orbit coupling.", "The remaining notes are on the crystal's structure and ground state.", "The gap in r²SCAN+rVV10 is typically 20 to 30% too narrow, by our tests."], "structure": {"cell": {"a": 7.513, "b": 7.626, "c": 11.666, "alpha": 75.34, "beta": 88.75, "gamma": 87.01}, "sites": [["Cs", "2i", 0.1521, 0.4712, 0.2723], ["Cs", "2i", 0.3008, 0.2384, 0.929], ["Li", "2i", 0.1923, 0.9336, 0.4611], ["Li", "2i", 0.4591, 0.2698, 0.5858], ["Si", "2i", 0.3246, 0.8638, 0.739], ["Te", "2i", 0.1307, 0.1339, 0.6239], ["Te", "2i", 0.1956, 0.7329, 0.9368], ["Te", "2i", 0.3387, 0.6252, 0.6192], ["Te", "2i", 0.3734, 0.0108, 0.2499]], "relaxed_in": "r²SCAN+rVV10", "starting_structure": "a guess, made by putting other elements into another crystal's structure, and relaxing or resizing it with learned potentials"}, "values": {"mean_charges_e": {"Cs": 0.78, "Li": 0.87, "Si": 0.93, "Te": -1.06}, "charges_of_unlike_sites_e": {"Te1": -1.13, "Te2": -0.93, "Te3": -1.15, "Te4": -1.04}, "mean_basin_volumes_Å3": {"Cs": 41.4, "Li": 4.0, "Si": 15.8, "Te": 53.9}}, "ground_state": {"method": "r²SCAN+rVV10", "program": "our DFT code", "energy_above_hull_meV_per_atom": 0, "magnetic_order": "none"}, "run_times": {"this_property": ["Our DFT code, r²SCAN+rVV10 single point with Bader charges (18 atoms, 72 k-points): 42 s on 16 vCPUs (Intel Xeon)."]}}